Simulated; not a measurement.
{"formula": "Ba5(O2)(PO4)3", "space_group": "P6_3/m", "property": "band gap", "method": {"name": "HSE06, without phonons or spin–orbit coupling", "program": "dft", "known_error": "We have no test on such magnets, and in our tests on 44 magnetic insulators of 3d metals HSE06 missed the measured gap by 0.7 eV on average."}, "notes": ["The remaining notes are on the crystal's structure and ground state.", "r²SCAN can choose the wrong magnetic order, or give one to a crystal that really has none."], "caution": "The crystal's structure or ground state is in some doubt; see the notes after the results.", "structure": {"cell": {"a": 10.199, "c": 7.75}, "sites": [["Ba", "4f", "1/3", "2/3", -0.0002], ["Ba", "6h", 0.0176, 0.2584, 0.25], ["P", "6h", 0.4038, 0.3697, 0.25], ["O", "4e", 0, 0, 0.085], ["O", "6h", 0.139, 0.66, 0.25], ["O", "6h", 0.5388, 0.1179, 0.25], ["O", "12i", 0.0827, 0.3503, 0.588]], "relaxed_in": "r²SCAN", "starting_structure": "a guess, made by putting other elements into another crystal's structure, and relaxing or resizing it with learned potentials"}, "values": {"band_gap_eV": 2.53, "gap_type": "indirect", "valence_top_at": "Γ", "conduction_bottom_at": "L", "least_direct_gap_eV": 2.57, "least_direct_gap_at": "M", "sizes_of_the_largest_moments_within_atomic_spheres_μB": {"O": 0.3}}, "ground_state": {"method": "r²SCAN", "program": "dft", "energy_above_hull_meV_per_atom": 0, "band_gap_eV": 0.81, "magnetic_order": "antiferromagnetic"}, "notes_on_the_results": {"notes": ["The remaining notes are on the crystal's structure and ground state.", "A distortion to a lower symmetry strains the crystal by up to 0.3% and shifts atoms by up to 0.06 Å, which is averaged out in the structure that is given."]}, "run_times": {"this_property": ["HSE06 single point with band energies (44 atoms, 12 k-points, bands at 6 k-points, spin-polarised): 2.3 min on 32 vCPUs (AMD EPYC)."]}}